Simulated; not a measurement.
{"material": "P6₃/mmc Hf(10-11) on P6₃/mmc LiNbO₂(0001)", "family": "metals on semiconductors and insulators", "design": {"substrate": "LiNbO2", "film": "Hf", "fit": 1}, "method": "One abrupt interface between two stoichiometric slabs in vacuum, at 0 K, with the film strained to the substrate. Indices are on the axes of each space group's standard setting. Each crystal was relaxed beforehand in r²SCAN+rVV10 in VASP. The learned potential PET-MAD ranked its faces and endings, and with D3 chose the arrangement, and but for magnetic metals and some other magnets set the film's thinning and inner displacements and each slab's far face, which DFT holds as they are. r²SCAN+rVV10 in our DFT code (PAW, 480 eV, dipole correction) relaxed up to 6 Å on each side of the interface, and the same atoms of each slab alone, for up to three pairs of endings. The values are those of the pair with the highest work of separation less the cost of its two cuts, which is the potential's less what the bare slabs gain in DFT. Band edges are those of the unstrained bulk crystals in HSE06, plus any spin–orbit shift from r²SCAN in VASP, lined up by the atoms' potentials in each slab's middle, and followed to the interface along any field there.", "check_against_measurements": {"summary": "The barriers were compared with published measurements on 249 pairs, whatever face was measured and with a pair's two barriers related by its measured gap, and were 0.45 eV off for electrons and 0.53 for holes (root mean square), with the largest misses on wide gaps. Their differences between two substrates under one metal beat predicting none, though for electrons only narrowly without the gaps of over 5 eV, but those between two metals on one substrate didn't: they were 0.44 eV off against 0.38, though 70% of those measured at 0.2 eV or more had the right sign. The works were compared with those of 62 pairs, mostly from liquid drops on ceramics or glass and then raised by 28% (the median by which the solid metals' calculated surface energies exceed their liquids' measured surface tensions), and were 0.76 J/m² too high on average, most of all on nitrides, SiC and diamond, and their differences were worse than predicting none (1.04 against 0.54 J/m²). The dipole is unchecked. Where two metals' barriers were calculated to differ by 0.65 eV or more, the measured difference was typically a third of that, so a ranking of metals is the calculation's, and may not hold in real contacts. The 25 electron barriers that were calculated at 0.6 eV or less, with 1.5 eV or more for holes, were 0.5 eV too low on average. About a fifth of the library was added after this comparison: most of its magnets, ordered alloys and semimetals, every crystal of over 24 atoms, and those with Pr, Nd or a noble gas. Eleven electron barriers with those metals, seven of them Cr's, were then 0.77 eV off, or 0.43 without Cr on BN, which was 2.2 eV too low. Three more were stopped unfinished.", "properties": {"electron barrier": {"bar": "missed, with an error in a change of substrate of 0.63 eV, against a bar of 0.40 and 1.31 for predicting no change", "least_change_taken_as_resolved": "0.65 eV"}, "hole barrier": {"bar": "missed, with an error in a change of substrate of 0.80 eV, against a bar of 0.40 and 1.71 for predicting no change", "least_change_taken_as_resolved": "0.8 eV"}}, "failed": {"a barrier's change between two metals on one substrate": "an error of 0.44 eV, against a bar of 0.40 and 0.38 for predicting no change", "work of separation": "an error in a change of 1.04 J/m², against a bar of 0.45 and 0.54 for predicting no change"}}, "known_limit": "Against measurements of liquid metals on crystals with a gap, this method's works of separation did worse than predicting no change. They are those of ideal, clean faces, and can be many times the measured ones, above all on diamond, SiC and nitrides.", "warnings": ["Nothing tests how far the two crystals would react in time, or whether this interface could be grown. Other faces, endings or oxygen contents can give very different values."], "caution": "Some of these results are doubtful; see the notes after them.", "substrate": {"formula": "LiNbO2", "space_group": "P6_3/mmc", "lattice_lengths_A": [2.896, 2.896, 10.366], "face": "(0001)", "cells_in_the_ending": 2, "outer_planes_before_relaxing": "Li, O₂ at 1.3 Å, Nb₂ at 2.6 Å", "on_the_relaxed_bare_face": "each element's outermost atom lies at a depth of 0.0 Å for Li, 0.9 Å for O and 2.2 Å for Nb", "hse06_gap_eV": 2.36, "r2scan_rvv10_gap_without_spin_orbit_coupling_eV": 1.85, "spin_orbit_coupling_included": true, "bare_ionisation_energy_eV": 1.8, "bare_electron_affinity_eV": -0.56}, "film": {"formula": "Hf", "space_group": "P6_3/mmc", "lattice_lengths_A": [3.183, 3.183, 5.022], "face": "(10-11)", "cells_in_the_ending": 1, "outer_planes_before_relaxing": "Hf, Hf at 0.4 Å, Hf at 2.4 Å, Hf at 2.8 Å", "note": "The lattice lengths are the unstrained crystal's, and the bare levels the strained film's.", "bare_work_function_eV": 4.03}, "fit": "4 cells of Hf(10-11) on 10 of LiNbO₂(0001), with [2-1-1-3] along [11-20], in 72.6 Å² and 200 atoms; the film is strained by +4.7% and −4.9% in the plane and −0.4% along its normal", "values": {"electron_barrier_eV": 2.21, "hole_barrier_eV": 0.15, "work_of_separation_J_per_m2": 0.81, "shortest_distance_across_A": 2.93, "interface_dipole_eV": 2.38}, "standard_errors": {"electron_barrier_eV": 0.2, "hole_barrier_eV": 0.2, "interface_dipole_eV": 0.2}, "definitions": {"electron_barrier_eV": "The substrate's conduction edge less the Fermi level.", "hole_barrier_eV": "The Fermi level less the substrate's valence edge.", "work_of_separation_J_per_m2": "The energy to part the interface into two relaxed slabs, with the film still strained.", "shortest_distance_across_A": "The shortest distance between an atom of the substrate and one of the film.", "interface_dipole_eV": "How far joining raises the film's levels against the substrate's, from where a common vacuum level puts them.", "standard_errors": "Rough allowances for tied endings, a field in a slab, charge in r²SCAN's bands or a semimetal's gap on the k-mesh. They aren't statistical, and leave out the method's own error."}, "search": ["the learned potential PET-MAD, with D3's dispersion, relaxed 32 placings, and has a work of separation of 1.11 J/m² for this one", "LiNbO₂(0001) is made neutral by a partly filled outer plane, and ends, before relaxing and in 2 cells of its face, in Li, O₂ at 1.3 Å, Nb₂ at 2.6 Å", "Hf ends, before relaxing and in one cell of its face, in Hf, Hf at 0.4 Å, Hf at 2.4 Å, Hf at 2.8 Å"], "other_endings": [], "bonding": "shortest distance across 2.93 Å (Hf–Li, the film's atom first); contacts within 1.17 times their covalent radii and 0.7 Å of both atoms' shortest: Hf–Li 15.1 per nm² at 2.93–3.52 Å", "structure": {"cell_A": [[-5.792, 0.0, 0.0], [1.448, -12.541, 0.0], [0.0, 0.0, 46.08]], "symbols": "Li O O Nb Nb O O Li Li O O Nb Nb O O Li Li O O Nb Nb O O Li Li O O Nb Nb O O Li Li O O Nb Nb O O Li Li O O Nb Nb O O Li Li O O Nb Nb O O Li Li O O Nb Nb O O Li Li O O Nb Nb O O Li Li O O Nb Nb O O Li Li O O Nb Nb O O Li Li O O Nb Nb O O Li Li O O Nb Nb O O Li Li O O Nb Nb O O Li Li O O Nb Nb O O Li Li O O Nb Nb O O Li Li O O Nb Nb O O Li Li O O Nb Nb O O Li Li O O Nb Nb O O Li Li O O Nb Nb O O Li Hf Hf Hf Hf Hf Hf Hf Hf Hf Hf Hf Hf Hf Hf Hf Hf Hf Hf Hf Hf Hf Hf Hf Hf Hf Hf Hf Hf Hf Hf Hf Hf Hf Hf Hf Hf Hf Hf Hf Hf", "substrate_atoms": 160, "positions_from_the_learned_potential_A": [[0.04, -10.01, 6.78], [-1.42, -9.18, 7.61], [-2.92, -11.72, 7.68], [-2.91, -8.37, 8.94], [-4.33, -10.86, 9.0], [-1.46, -9.2, 10.27], [-2.88, -11.7, 10.31], [0.0, -10.04, 11.55], [-2.88, -10.03, 11.54], [-2.9, -8.36, 12.81], [-4.34, -10.87, 12.81], [-1.45, -9.2, 14.14], [-2.9, -11.7, 14.14], [-2.9, -8.36, 15.46], [-4.34, -10.87, 15.46], [0.0, -10.03, 16.73], [-2.9, -10.03, 16.73], [-1.45, -9.2, 18.0], [-2.9, -11.7, 18.0], [-2.9, -8.36, 19.32], [-4.34, -10.87, 19.32], [-1.45, -9.2, 20.64], [-2.9, -11.7, 20.64], [-0.01, -10.03, 21.94], [-2.89, -10.03, 21.94], [-2.89, -8.36, 23.2], [-4.36, -10.87, 23.17], [-1.44, -9.19, 24.55], [-2.91, -11.71, 24.48], [-2.92, -8.36, 25.81], [-4.32, -10.86, 25.76], [-2.96, -10.0, 26.94], [-1.4, -7.5, 6.78], [-2.87, -6.67, 7.61], [-4.36, -9.21, 7.68], [-4.35, -5.86, 8.94], [0.01, -8.36, 9.0], [-2.91, -6.7, 10.27], [-4.33, -9.19, 10.31], [-1.45, -7.53, 11.55], [-4.33, -7.52, 11.54], [-4.34, -5.85, 12.81], [0.0, -8.36, 12.81], [-2.9, -6.69, 14.14], [-4.34, -9.2, 14.14], [-4.34, -5.85, 15.46], [0.0, -8.36, 15.46], [-1.45, -7.52, 16.73], [-4.34, -7.52, 16.73], [-2.9, -6.69, 18.0], [-4.34, -9.2, 18.0], [-4.34, -5.85, 19.32], [0.0, -8.36, 19.32], [-2.9, -6.69, 20.64], [-4.34, -9.2, 20.64], [-1.46, -7.54, 21.93], [-4.34, -7.53, 21.93], [-4.34, -5.86, 23.17], [-0.02, -8.37, 23.18], [-2.9, -6.68, 24.51], [-4.36, -9.2, 24.5], [-4.39, -5.84, 25.79], [0.02, -8.34, 25.8], [-4.28, -7.44, 26.9], [-2.85, -4.99, 6.78], [-4.31, -4.16, 7.61], [-0.02, -6.7, 7.68], [-0.01, -3.35, 8.94], [-1.44, -5.85, 9.0], [-4.36, -4.19, 10.27], [0.02, -6.68, 10.31], [-2.9, -5.02, 11.55], [0.01, -5.01, 11.54], [0.0, -3.34, 12.81], [-1.45, -5.85, 12.81], [-4.34, -4.18, 14.14], [0.0, -6.69, 14.14], [0.0, -3.34, 15.46], [-1.45, -5.85, 15.46], [-2.9, -5.02, 16.73], [0.0, -5.02, 16.73], [-4.34, -4.18, 18.0], [0.0, -6.69, 18.0], [0.0, -3.34, 19.32], [-1.45, -5.85, 19.32], [-4.34, -4.18, 20.64], [0.0, -6.69, 20.64], [-2.92, -5.03, 21.92], [-0.0, -5.02, 21.91], [0.01, -3.34, 23.15], [-1.47, -5.87, 23.14], [-4.34, -4.17, 24.49], [-0.02, -6.69, 24.48], [-0.04, -3.35, 25.76], [-1.44, -5.82, 25.73], [-0.13, -4.97, 26.82], [-4.3, -12.52, 6.78], [0.03, -11.69, 7.61], [-2.92, -1.68, 7.68], [-1.46, -10.88, 8.94], [-4.33, -0.83, 9.0], [-0.01, -11.71, 10.27], [-2.88, -1.66, 10.31], [0.0, -0.01, 11.55], [-1.44, -12.54, 11.54], [-1.45, -10.87, 12.81], [-4.34, -0.84, 12.81], [0.0, -11.7, 14.14], [-2.9, -1.67, 14.14], [-1.45, -10.87, 15.46], [-4.34, -0.84, 15.46], [0.0, 0.0, 16.73], [-2.9, -0.0, 16.73], [0.0, -11.7, 18.0], [-2.9, -1.67, 18.0], [-1.45, -10.87, 19.32], [-4.34, -0.84, 19.32], [0.0, -11.7, 20.64], [-2.9, -1.67, 20.64], [1.44, -12.54, 21.92], [-1.44, -12.54, 21.92], [-1.44, -10.86, 23.2], [-4.36, -0.83, 23.14], [0.01, -11.7, 24.52], [-2.91, -1.68, 24.43], [-1.48, -10.9, 25.82], [-4.32, -0.85, 25.73], [-2.89, -0.14, 26.81], [-4.3, -2.49, 6.78], [0.03, -1.66, 7.61], [-1.47, -4.19, 7.68], [-1.46, -0.84, 8.94], [-2.88, -3.34, 9.0], [-0.01, -1.68, 10.27], [-1.43, -4.17, 10.31], [-4.34, -2.51, 11.55], [-1.44, -2.5, 11.54], [-1.45, -0.84, 12.81], [-2.9, -3.34, 12.81], [0.0, -1.67, 14.14], [-1.45, -4.18, 14.14], [-1.45, -0.84, 15.46], [-2.9, -3.34, 15.46], [-4.34, -2.51, 16.73], [-1.45, -2.51, 16.73], [0.0, -1.67, 18.0], [-1.45, -4.18, 18.0], [-1.45, -0.84, 19.32], [-2.9, -3.34, 19.32], [0.0, -1.67, 20.64], [-1.45, -4.18, 20.64], [-4.36, -2.51, 21.91], [-1.44, -2.51, 21.9], [-1.44, -0.82, 23.16], [-2.92, -3.36, 23.12], [0.01, -1.67, 24.49], [-1.47, -4.18, 24.43], [-1.48, -0.88, 25.76], [-2.88, -3.32, 25.72], [-1.5, -2.57, 26.9], [-5.57, -0.29, 39.3], [-2.65, -1.08, 38.83], [-2.51, -11.61, 37.04], [0.39, -12.38, 36.5], [-3.31, -0.94, 34.57], [-3.7, -11.16, 34.1], [-0.14, -12.24, 32.21], [-4.49, -0.51, 31.64], [-4.3, -10.99, 29.78], [-1.41, -11.72, 29.52], [-3.04, -9.69, 39.3], [-0.12, -10.49, 38.83], [-1.43, -8.47, 37.04], [-4.32, -9.25, 36.5], [-0.78, -10.34, 34.57], [-2.61, -8.03, 34.1], [0.9, -9.12, 32.13], [-1.97, -9.86, 31.69], [-3.25, -7.97, 29.82], [-0.32, -8.6, 29.21], [-1.95, -6.56, 39.3], [-4.82, -7.35, 38.83], [-0.34, -5.34, 37.04], [-3.23, -6.11, 36.5], [0.31, -7.21, 34.57], [-1.53, -4.89, 34.1], [-3.75, -5.98, 32.22], [-0.87, -6.74, 31.63], [-2.02, -4.68, 29.69], [-4.92, -5.54, 29.52], [-0.87, -3.42, 39.3], [-3.74, -4.22, 38.83], [-5.05, -2.2, 37.04], [-2.14, -2.98, 36.5], [-4.4, -4.07, 34.57], [-0.44, -1.76, 34.1], [-2.73, -2.89, 32.1], [0.18, -3.6, 31.65], [-1.15, -1.6, 29.83], [-4.0, -2.36, 29.2]], "relaxed_positions_A": [[0.04, -10.01, 6.78], [-1.42, -9.18, 7.61], [-2.92, -11.72, 7.68], [-2.91, -8.37, 8.94], [-4.33, -10.86, 9.0], [-1.46, -9.2, 10.27], [-2.88, -11.7, 10.31], [0.0, -10.04, 11.55], [-2.88, -10.03, 11.54], [-2.9, -8.36, 12.81], [-4.34, -10.87, 12.81], [-1.45, -9.2, 14.14], [-2.9, -11.7, 14.14], [-2.9, -8.36, 15.46], [-4.34, -10.87, 15.46], [0.0, -10.03, 16.73], [-2.9, -10.03, 16.73], [-1.45, -9.2, 18.0], [-2.9, -11.7, 18.0], [-2.9, -8.36, 19.32], [-4.34, -10.87, 19.32], [-1.45, -9.2, 20.64], [-2.9, -11.7, 20.64], [-0.01, -10.04, 21.94], [-2.89, -10.03, 21.94], [-2.89, -8.37, 23.22], [-4.36, -10.87, 23.19], [-1.44, -9.2, 24.56], [-2.91, -11.71, 24.5], [-2.93, -8.38, 25.84], [-4.32, -10.87, 25.78], [-2.96, -10.04, 26.92], [-1.4, -7.5, 6.78], [-2.87, -6.67, 7.61], [-4.36, -9.21, 7.68], [-4.35, -5.86, 8.94], [0.01, -8.36, 9.0], [-2.91, -6.7, 10.27], [-4.33, -9.19, 10.31], [-1.45, -7.53, 11.55], [-4.33, -7.52, 11.54], [-4.34, -5.85, 12.81], [0.0, -8.36, 12.81], [-2.9, -6.69, 14.14], [-4.34, -9.2, 14.14], [-4.34, -5.85, 15.46], [0.0, -8.36, 15.46], [-1.45, -7.52, 16.73], [-4.34, -7.52, 16.73], [-2.9, -6.69, 18.0], [-4.34, -9.2, 18.0], [-4.34, -5.85, 19.32], [0.0, -8.36, 19.32], [-2.9, -6.69, 20.64], [-4.34, -9.2, 20.64], [-1.46, -7.54, 21.94], [-4.34, -7.53, 21.93], [-4.34, -5.87, 23.19], [-0.01, -8.38, 23.2], [-2.89, -6.69, 24.53], [-4.35, -9.21, 24.52], [-4.39, -5.85, 25.82], [0.03, -8.34, 25.83], [-4.28, -7.46, 26.88], [-2.85, -4.99, 6.78], [-4.31, -4.16, 7.61], [-0.02, -6.7, 7.68], [-0.01, -3.35, 8.94], [-1.44, -5.85, 9.0], [-4.36, -4.19, 10.27], [0.02, -6.68, 10.31], [-2.9, -5.02, 11.55], [0.01, -5.01, 11.54], [0.0, -3.34, 12.81], [-1.45, -5.85, 12.81], [-4.34, -4.18, 14.14], [0.0, -6.69, 14.14], [0.0, -3.34, 15.46], [-1.45, -5.85, 15.46], [-2.9, -5.02, 16.73], [0.0, -5.02, 16.73], [-4.34, -4.18, 18.0], [0.0, -6.69, 18.0], [0.0, -3.34, 19.32], [-1.45, -5.85, 19.32], [-4.34, -4.18, 20.64], [0.0, -6.69, 20.64], [-2.91, -5.03, 21.92], [0.0, -5.02, 21.92], [0.0, -3.35, 23.17], [-1.46, -5.88, 23.17], [-4.34, -4.18, 24.51], [-0.01, -6.7, 24.5], [-0.04, -3.36, 25.78], [-1.44, -5.83, 25.75], [-0.1, -5.0, 26.8], [-4.3, -12.52, 6.78], [0.03, -11.69, 7.61], [-2.92, -1.68, 7.68], [-1.46, -10.88, 8.94], [-4.33, -0.83, 9.0], [-0.01, -11.71, 10.27], [-2.88, -1.66, 10.31], [0.0, -0.01, 11.55], [-1.44, -12.54, 11.54], [-1.45, -10.87, 12.81], [-4.34, -0.84, 12.81], [0.0, -11.7, 14.14], [-2.9, -1.67, 14.14], [-1.45, -10.87, 15.46], [-4.34, -0.84, 15.46], [0.0, 0.0, 16.73], [-2.9, 0.0, 16.73], [0.0, -11.7, 18.0], [-2.9, -1.67, 18.0], [-1.45, -10.87, 19.32], [-4.34, -0.84, 19.32], [0.0, -11.7, 20.64], [-2.9, -1.67, 20.64], [1.44, -12.54, 21.93], [-1.44, -12.53, 21.92], [-1.44, -10.86, 23.21], [-4.36, -0.84, 23.16], [0.01, -11.71, 24.54], [-2.91, -1.68, 24.46], [-1.49, -10.92, 25.85], [-4.32, -0.85, 25.75], [-2.9, -0.12, 26.8], [-4.3, -2.49, 6.78], [0.03, -1.66, 7.61], [-1.47, -4.19, 7.68], [-1.46, -0.84, 8.94], [-2.88, -3.34, 9.0], [-0.01, -1.68, 10.27], [-1.43, -4.17, 10.31], [-4.34, -2.51, 11.55], [-1.44, -2.5, 11.54], [-1.45, -0.84, 12.81], [-2.9, -3.34, 12.81], [0.0, -1.67, 14.14], [-1.45, -4.18, 14.14], [-1.45, -0.84, 15.46], [-2.9, -3.34, 15.46], [-4.34, -2.51, 16.73], [-1.45, -2.51, 16.73], [0.0, -1.67, 18.0], [-1.45, -4.18, 18.0], [-1.45, -0.84, 19.32], [-2.9, -3.34, 19.32], [0.0, -1.67, 20.64], [-1.45, -4.18, 20.64], [-4.36, -2.52, 21.91], [-1.44, -2.51, 21.91], [-1.44, -0.82, 23.18], [-2.91, -3.36, 23.15], [0.0, -1.67, 24.51], [-1.46, -4.19, 24.46], [-1.48, -0.88, 25.79], [-2.88, -3.33, 25.74], [-1.48, -2.56, 26.86], [-5.62, -0.23, 39.35], [-2.69, -1.02, 38.88], [-2.56, -11.55, 37.09], [0.35, -12.33, 36.55], [-3.36, -0.88, 34.62], [-3.74, -11.1, 34.15], [-0.15, -12.22, 32.25], [-4.48, -0.47, 31.7], [-4.27, -10.92, 29.82], [-1.38, -11.71, 29.57], [-3.08, -9.64, 39.35], [-0.16, -10.43, 38.88], [-1.47, -8.42, 37.09], [-4.36, -9.19, 36.55], [-0.82, -10.29, 34.62], [-2.66, -7.97, 34.15], [0.88, -9.07, 32.16], [-1.99, -9.88, 31.76], [-3.25, -8.0, 29.86], [-0.29, -8.61, 29.19], [-2.0, -6.5, 39.35], [-4.86, -7.29, 38.88], [-0.38, -5.28, 37.09], [-3.27, -6.06, 36.55], [0.26, -7.15, 34.62], [-1.57, -4.83, 34.15], [-3.75, -5.95, 32.26], [-0.85, -6.69, 31.67], [-1.99, -4.59, 29.75], [-4.91, -5.52, 29.57], [-0.91, -3.37, 39.35], [-3.78, -4.16, 38.88], [-5.09, -2.15, 37.09], [-2.18, -2.92, 36.55], [-4.44, -4.02, 34.62], [-0.48, -1.7, 34.15], [-2.71, -2.83, 32.15], [0.2, -3.6, 31.72], [-1.11, -1.61, 29.85], [-3.95, -2.36, 29.24]], "largest_force_eV_per_A": 0.055}, "notes_on_the_results": {"warnings": ["Alone, the slab of LiNbO₂ has states deep in its gap, as a face that isn't fully reconstructed does. Its bare levels, the dipole and the work may therefore be far from a real surface's, and so may the line-up where the crystals hardly bond.", "The Fermi level has reached r²SCAN's own valence band, whose carriers hold it back, so the barriers are less sure. The edges are read just behind the relaxed atoms."]}, "run_times": ["structure search with the learned potential PET-MAD and D3 (200 atoms): 250 s on 16 vCPUs (AMD EPYC).", "r²SCAN+rVV10 potentials and edges of a bulk crystal in our DFT code (8 atoms): 8 s on 16 vCPUs (AMD EPYC).", "HSE06 band edges of a bulk crystal in our DFT code (8 atoms): 5 s on 16 vCPUs (AMD EPYC).", "r²SCAN+rVV10 relaxation of a slab in our DFT code, 2 runs (40 to 200 atoms): 165 to 1,195 s each on 16 vCPUs (AMD EPYC, Intel Xeon).", "r²SCAN+rVV10 single point of a slab in our DFT code (200 atoms): 527 s on 60 vCPUs (Intel Xeon).", "r²SCAN+rVV10 relaxation of a slab in our DFT code (160 atoms): 529 s on 16 vCPUs (AMD EPYC).", "r²SCAN+rVV10 single point of a slab in our DFT code (160 atoms): 908 s on 16 vCPUs (AMD EPYC).", "r²SCAN+rVV10 single point of a slab in our DFT code (40 atoms): 156 s on 16 vCPUs (Intel Xeon)."]}